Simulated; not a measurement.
{"material": "F-43m AlSb(110) on P2/c InNbO₄(110)", "family": "junctions of semiconductors and insulators", "design": {"substrate": "InNbO4", "film": "AlSb", "fit": 1}, "method": "One abrupt interface between two stoichiometric slabs in vacuum, at 0 K, with the film strained to the substrate. Indices are on the axes of each space group's standard setting. Each crystal was relaxed beforehand in r²SCAN+rVV10 in VASP. The learned potential PET-MAD ranked its faces and endings, and with D3 chose the arrangement, and but for magnetic metals and some other magnets set the film's thinning and inner displacements and each slab's far face, which DFT holds as they are. r²SCAN+rVV10 in our DFT code (PAW, 480 eV, dipole correction) relaxed up to 6 Å on each side of the interface, and the same atoms of each slab alone, for up to three pairs of endings. The values are those of the pair with the highest work of separation less the cost of its two cuts, which is the potential's less what the bare slabs gain in DFT. Band edges are those of the unstrained bulk crystals in HSE06, plus any spin–orbit shift from r²SCAN in VASP, lined up by the atoms' potentials in each slab's middle, and followed to the interface along any field there.", "check_against_measurements": {"summary": "The valence offsets were compared with published measurements on 103 pairs, whatever face was measured, and the conduction offsets on 40, many of them derived from measured gaps. They were 0.91 and 0.93 eV off (root mean square). Half of the valence offsets were within 0.38 eV, but 19 missed by over 1 eV, and the worst by 3.9 eV. Sorted afterwards, those with a face that is said to be made neutral by a partly filled plane, or with a warning of a field, did no better than predicting no change, and those with a gap of over 6 eV were about 1.2 eV off. The work and the dipole are unchecked. About a fifth of the library was added after this comparison: most of its magnets, ordered alloys and semimetals, every crystal of over 24 atoms, and those with Pr, Nd or a noble gas.", "properties": {"valence offset": {"bar": "missed, with a mean error in a change of 0.92 eV, against a bar of 0.35 and 1.76 for predicting no change", "least_change_taken_as_resolved": "0.95 eV"}, "conduction offset": {"bar": "missed, with a mean error in a change of 0.70 eV, against a bar of 0.35 and 1.42 for predicting no change", "least_change_taken_as_resolved": "0.95 eV"}}}, "known_limit": "Our DFT code often warns that a k-mesh, which is shifted off Γ, lacks the crystal's symmetry. For 107 bulk crystals with that warning, the HSE06 gaps were within 0.1 eV of VASP's. Its effect on the slabs is untested.", "warnings": ["Nothing tests how far the two crystals would react in time, or whether this interface could be grown. Other faces, endings or oxygen contents can give very different values."], "caution": "Some of these results are doubtful; see the notes after them.", "substrate": {"formula": "InNbO4", "space_group": "P2/c", "lattice_lengths_A": [4.849, 5.783, 5.146], "face": "(110)", "cells_in_the_ending": 1, "outer_planes_before_relaxing": "InNbO₂, O₂ at 0.8 Å, O₂ at 2.0 Å, InNbO₂ at 2.7 Å", "on_the_relaxed_bare_face": "each element's outermost atom lies at a depth of 0.0 Å for O, 0.6 Å for In and 0.7 Å for Nb", "hse06_gap_eV": 4.87, "r2scan_rvv10_gap_without_spin_orbit_coupling_eV": 3.82, "spin_orbit_coupling_included": true, "bare_ionisation_energy_eV": 8.06, "bare_electron_affinity_eV": 3.2}, "film": {"formula": "AlSb", "space_group": "F-43m", "lattice_lengths_A": [6.165, 6.165, 6.165], "face": "(110)", "cells_in_the_ending": 1, "outer_planes_before_relaxing": "AlSb, AlSb at 2.2 Å", "on_the_relaxed_bare_face": "each element's outermost atom lies at a depth of 0.0 Å for Sb and 0.8 Å for Al", "note": "The lattice lengths are the unstrained crystal's, and the bare levels the strained film's.", "hse06_gap_eV": 1.55, "r2scan_rvv10_gap_without_spin_orbit_coupling_eV": 1.45, "spin_orbit_coupling_included": true, "bare_ionisation_energy_eV": 4.97, "bare_electron_affinity_eV": 3.42}, "fit": "3 cells of AlSb(110) on 2 of InNbO₄(110), with [1-1-2] along [1-10], in 77.7 Å² and 186 atoms; the film is strained by +0.0% and −3.7% in the plane and +1.3% along its normal", "values": {"valence_offset_eV": 3.41, "conduction_offset_eV": 0.1, "work_of_separation_J_per_m2": 1.06, "shortest_distance_across_A": 1.74, "interface_dipole_eV": 0.32, "alignment": "between types I and II, as the two conduction edges are nearly level"}, "standard_errors": {}, "definitions": {"valence_offset_eV": "The film's valence edge less the substrate's.", "conduction_offset_eV": "The film's conduction edge less the substrate's.", "work_of_separation_J_per_m2": "The energy to part the interface into two relaxed slabs, with the film still strained.", "shortest_distance_across_A": "The shortest distance between an atom of the substrate and one of the film.", "interface_dipole_eV": "How far joining raises the film's levels against the substrate's, from where a common vacuum level puts them."}, "search": ["the learned potential PET-MAD, with D3's dispersion, relaxed 32 placings, and has a work of separation of 1.02 J/m² for this one", "InNbO₄ ends, before relaxing and in one cell of its face, in InNbO₂, O₂ at 0.8 Å, O₂ at 2.0 Å, InNbO₂ at 2.7 Å", "AlSb ends, before relaxing and in one cell of its face, in AlSb, AlSb at 2.2 Å"], "other_endings": [], "bonding": "shortest distance across 1.74 Å (Al–O, the film's atom first); contacts within 1.17 times their covalent radii and 0.7 Å of both atoms' shortest: Al–O 3.9 per nm² at 1.74–1.86 Å, Sb–In 2.6 per nm² at 2.75–2.91 Å, Sb–Nb 1.3 per nm² at 3.18 Å", "structure": {"cell_A": [[-0.087, 7.547, 0.0], [-10.293, 0.0, 0.0], [0.0, 0.0, 56.0]], "symbols": "O O Nb In O O O O In Nb O O O O Nb In O O O O In Nb O O O O Nb In O O O O In Nb O O O O Nb In O O O O In Nb O O O O Nb In O O O O In Nb O O O O Nb In O O O O In Nb O O O O Nb In O O O O In Nb O O O O Nb In O O O O In Nb O O O O Nb In O O O O In Nb O O O O Nb In O O O O In Nb O O Al Sb Al Sb Al Sb Al Sb Al Sb Al Sb Al Sb Al Sb Al Sb Al Sb Al Sb Al Sb Al Sb Al Sb Al Sb Al Sb Al Sb Al Sb Al Sb Al Sb Al Sb Al Sb Al Sb Al Sb Al Sb Al Sb Al Sb Al Sb Al Sb Al Sb Al Sb Al Sb Al Sb", "substrate_atoms": 120, "positions_from_the_learned_potential_A": [[-3.39, 4.56, 6.78], [-3.86, 1.05, 6.72], [-3.87, 2.82, 7.43], [-3.61, 6.58, 7.35], [-0.44, 3.19, 7.83], [-1.75, 7.21, 7.97], [-3.0, 2.55, 9.06], [-4.62, 6.24, 9.15], [-1.17, 3.42, 9.77], [-1.14, 7.19, 9.69], [-0.33, 1.37, 9.95], [-2.09, 5.29, 9.97], [-2.71, 0.0, 10.76], [-4.52, 3.93, 10.83], [-3.73, 5.63, 11.04], [-3.72, 1.82, 11.06], [-0.2, 6.62, 11.56], [-1.95, 2.85, 11.72], [-2.97, 5.52, 12.76], [-4.68, 1.75, 12.92], [-1.2, 6.56, 13.42], [-1.16, 2.77, 13.43], [-0.4, 4.48, 13.64], [-2.11, 0.85, 13.67], [-2.78, 3.1, 14.52], [-4.57, 7.02, 14.55], [-3.73, 1.18, 14.76], [-3.77, 4.94, 14.77], [-0.2, 2.2, 15.27], [-2.0, 5.98, 15.43], [-2.97, 1.09, 16.48], [-4.77, 4.87, 16.63], [-1.2, 2.12, 17.13], [-1.24, 5.88, 17.15], [-0.4, 0.05, 17.35], [-2.2, 3.97, 17.39], [-2.86, 6.21, 18.23], [-4.57, 2.59, 18.27], [-3.82, 4.3, 18.47], [-3.77, 0.51, 18.49], [-0.29, 5.31, 18.99], [-2.0, 1.55, 19.14], [-3.06, 4.24, 20.23], [-4.73, 0.44, 20.4], [-1.29, 5.27, 20.8], [-1.25, 1.41, 20.84], [-0.57, 3.17, 21.09], [-2.27, 7.09, 21.14], [-2.85, 1.78, 22.0], [-4.65, 5.69, 22.09], [-3.85, 7.42, 22.33], [-3.79, 3.64, 22.17], [-0.23, 0.89, 22.74], [-2.09, 4.78, 23.0], [-2.97, 7.41, 23.96], [-4.71, 3.41, 24.02], [-1.12, 0.84, 24.58], [-1.21, 4.51, 24.57], [-0.43, 6.18, 25.4], [-2.1, 2.78, 25.09], [-8.54, 4.56, 6.78], [-9.01, 1.05, 6.72], [-9.02, 2.82, 7.43], [-8.75, 6.58, 7.35], [-5.59, 3.19, 7.83], [-6.89, 7.21, 7.97], [-8.15, 2.55, 9.06], [-9.77, 6.24, 9.15], [-6.31, 3.42, 9.77], [-6.29, 7.19, 9.69], [-5.48, 1.37, 9.95], [-7.24, 5.29, 9.97], [-7.85, 0.0, 10.76], [-9.66, 3.93, 10.83], [-8.87, 5.63, 11.04], [-8.86, 1.82, 11.06], [-5.34, 6.62, 11.56], [-7.1, 2.85, 11.72], [-8.12, 5.52, 12.76], [-9.83, 1.75, 12.92], [-6.35, 6.56, 13.42], [-6.3, 2.77, 13.43], [-5.55, 4.48, 13.64], [-7.26, 0.85, 13.67], [-7.92, 3.1, 14.52], [-9.72, 7.02, 14.55], [-8.88, 1.18, 14.76], [-8.92, 4.94, 14.77], [-5.35, 2.2, 15.27], [-7.15, 5.98, 15.43], [-8.12, 1.09, 16.48], [-9.92, 4.87, 16.63], [-6.35, 2.12, 17.13], [-6.39, 5.88, 17.15], [-5.55, 0.05, 17.35], [-7.34, 3.97, 17.39], [-8.01, 6.21, 18.23], [-9.72, 2.59, 18.27], [-8.96, 4.3, 18.47], [-8.92, 0.51, 18.49], [-5.44, 5.31, 18.99], [-7.15, 1.55, 19.14], [-8.18, 4.2, 20.18], [-9.94, 0.45, 20.33], [-6.38, 5.21, 20.85], [-6.38, 1.39, 20.84], [-5.62, 3.11, 21.14], [-7.39, 7.05, 21.07], [-8.02, 1.75, 21.89], [-9.86, 5.69, 21.95], [-9.01, 7.37, 22.19], [-9.06, 3.59, 22.09], [-5.44, 0.73, 22.84], [-7.31, 4.6, 22.75], [-8.31, 7.11, 23.83], [-9.99, 3.73, 24.04], [-6.46, 0.35, 24.65], [-6.5, 3.73, 24.21], [-6.73, 4.71, 25.75], [-7.38, 2.22, 24.61], [-9.09, 0.08, 48.45], [-10.09, 2.36, 49.28], [-9.46, 3.42, 46.91], [-6.82, 3.44, 46.75], [-9.47, 7.24, 44.57], [-10.21, 2.22, 44.62], [-9.44, 3.44, 42.39], [-6.81, 3.44, 42.39], [-9.48, 7.21, 40.18], [-10.23, 2.19, 40.18], [-9.44, 3.44, 37.97], [-6.81, 3.44, 37.97], [-9.48, 7.21, 35.76], [-10.23, 2.19, 35.76], [-9.44, 3.44, 33.55], [-6.81, 3.44, 33.55], [-9.48, 7.13, 31.3], [-10.26, 2.09, 31.39], [-9.42, 3.25, 29.18], [-6.81, 3.52, 29.24], [-9.78, 6.8, 26.81], [-10.15, 1.85, 27.01], [-2.26, 2.59, 48.45], [-3.26, 4.87, 49.28], [-2.62, 5.94, 46.91], [-10.28, 5.96, 46.75], [-2.55, 2.21, 44.57], [-3.38, 4.73, 44.62], [-2.6, 5.95, 42.39], [-10.27, 5.96, 42.39], [-2.56, 2.18, 40.18], [-3.4, 4.7, 40.18], [-2.6, 5.95, 37.97], [-10.27, 5.96, 37.97], [-2.56, 2.18, 35.76], [-3.4, 4.7, 35.76], [-2.6, 5.95, 33.55], [-10.27, 5.96, 33.55], [-2.61, 2.2, 31.29], [-3.4, 4.75, 31.35], [-2.62, 6.08, 29.16], [-10.31, 5.74, 29.17], [-2.37, 2.69, 26.91], [-3.31, 5.12, 26.86], [-5.72, 5.11, 48.45], [-6.72, 7.39, 49.28], [-6.0, 0.91, 46.91], [-3.36, 0.93, 46.75], [-6.01, 4.72, 44.57], [-6.84, 7.25, 44.62], [-5.98, 0.92, 42.39], [-3.35, 0.93, 42.39], [-6.02, 4.7, 40.18], [-6.86, 7.22, 40.18], [-5.98, 0.92, 37.97], [-3.35, 0.93, 37.97], [-6.02, 4.7, 35.76], [-6.86, 7.22, 35.76], [-5.98, 0.92, 33.55], [-3.35, 0.93, 33.55], [-6.01, 4.75, 31.41], [-6.85, 7.25, 31.36], [-5.94, 1.06, 29.23], [-3.34, 1.07, 28.99], [-5.88, 4.98, 27.25], [-7.1, 7.28, 27.26]], "relaxed_positions_A": [[-3.39, 4.56, 6.78], [-3.86, 1.05, 6.72], [-3.87, 2.82, 7.43], [-3.61, 6.58, 7.35], [-0.44, 3.19, 7.83], [-1.75, 7.21, 7.97], [-3.0, 2.55, 9.06], [-4.62, 6.24, 9.15], [-1.17, 3.42, 9.77], [-1.14, 7.19, 9.69], [-0.33, 1.37, 9.95], [-2.09, 5.29, 9.97], [-2.71, 0.0, 10.76], [-4.52, 3.93, 10.83], [-3.73, 5.63, 11.04], [-3.72, 1.82, 11.06], [-0.2, 6.62, 11.56], [-1.95, 2.85, 11.72], [-2.97, 5.52, 12.76], [-4.68, 1.75, 12.92], [-1.2, 6.56, 13.42], [-1.16, 2.77, 13.43], [-0.4, 4.48, 13.64], [-2.11, 0.85, 13.67], [-2.78, 3.1, 14.52], [-4.57, 7.02, 14.55], [-3.73, 1.18, 14.76], [-3.77, 4.94, 14.77], [-0.2, 2.2, 15.27], [-2.0, 5.98, 15.43], [-2.97, 1.09, 16.48], [-4.77, 4.87, 16.63], [-1.2, 2.12, 17.13], [-1.24, 5.88, 17.15], [-0.4, 0.05, 17.35], [-2.2, 3.97, 17.39], [-2.86, 6.21, 18.23], [-4.57, 2.59, 18.27], [-3.82, 4.3, 18.47], [-3.77, 0.51, 18.49], [-0.29, 5.31, 18.99], [-2.0, 1.55, 19.14], [-3.07, 4.23, 20.21], [-4.74, 0.43, 20.39], [-1.29, 5.26, 20.82], [-1.25, 1.41, 20.85], [-0.56, 3.17, 21.08], [-2.28, 7.09, 21.12], [-2.85, 1.78, 21.99], [-4.64, 5.69, 22.09], [-3.85, 7.42, 22.32], [-3.81, 3.63, 22.2], [-0.24, 0.89, 22.73], [-2.09, 4.77, 22.97], [-2.98, 7.42, 23.95], [-4.74, 3.39, 24.03], [-1.14, 0.84, 24.59], [-1.23, 4.51, 24.57], [-0.45, 6.19, 25.41], [-2.1, 2.8, 25.1], [-8.54, 4.56, 6.78], [-9.01, 1.05, 6.72], [-9.02, 2.82, 7.43], [-8.75, 6.58, 7.35], [-5.59, 3.19, 7.83], [-6.89, 7.21, 7.97], [-8.15, 2.55, 9.06], [-9.77, 6.24, 9.15], [-6.31, 3.42, 9.77], [-6.29, 7.19, 9.69], [-5.48, 1.37, 9.95], [-7.24, 5.29, 9.97], [-7.85, 0.0, 10.76], [-9.66, 3.93, 10.83], [-8.87, 5.63, 11.04], [-8.86, 1.82, 11.06], [-5.34, 6.62, 11.56], [-7.1, 2.85, 11.72], [-8.12, 5.52, 12.76], [-9.83, 1.75, 12.92], [-6.35, 6.56, 13.42], [-6.3, 2.77, 13.43], [-5.55, 4.48, 13.64], [-7.26, 0.85, 13.67], [-7.92, 3.1, 14.52], [-9.72, 7.02, 14.55], [-8.88, 1.18, 14.76], [-8.92, 4.94, 14.77], [-5.35, 2.2, 15.27], [-7.15, 5.98, 15.43], [-8.12, 1.09, 16.48], [-9.92, 4.87, 16.63], [-6.35, 2.12, 17.13], [-6.39, 5.88, 17.15], [-5.55, 0.05, 17.35], [-7.34, 3.97, 17.39], [-8.01, 6.21, 18.23], [-9.72, 2.59, 18.27], [-8.96, 4.3, 18.47], [-8.92, 0.51, 18.49], [-5.44, 5.31, 18.99], [-7.15, 1.55, 19.14], [-8.18, 4.2, 20.17], [-9.95, 0.44, 20.32], [-6.39, 5.21, 20.88], [-6.38, 1.39, 20.85], [-5.62, 3.11, 21.13], [-7.4, 7.05, 21.06], [-8.03, 1.75, 21.88], [-9.86, 5.69, 21.94], [-9.01, 7.37, 22.2], [-9.06, 3.6, 22.11], [-5.45, 0.73, 22.81], [-7.32, 4.61, 22.77], [-8.3, 7.12, 23.83], [-10.0, 3.74, 24.04], [-6.45, 0.37, 24.64], [-6.52, 3.73, 24.25], [-6.76, 4.67, 25.8], [-7.41, 2.21, 24.58], [-9.14, 0.09, 48.47], [-10.14, 2.38, 49.3], [-9.51, 3.44, 46.93], [-6.87, 3.46, 46.77], [-9.52, 7.25, 44.59], [-10.26, 2.23, 44.65], [-9.49, 3.46, 42.41], [-6.86, 3.46, 42.41], [-9.53, 7.23, 40.2], [-10.28, 2.2, 40.2], [-9.49, 3.46, 37.99], [-6.86, 3.46, 37.99], [-9.53, 7.23, 35.79], [-10.28, 2.2, 35.79], [-9.49, 3.46, 33.58], [-6.86, 3.46, 33.58], [-9.51, 7.15, 31.34], [-10.31, 2.11, 31.4], [-9.47, 3.31, 29.21], [-6.86, 3.53, 29.27], [-9.8, 6.81, 26.81], [-10.1, 1.88, 26.96], [-2.31, 2.61, 48.47], [-3.31, 4.89, 49.3], [-2.67, 5.96, 46.93], [-10.33, 5.98, 46.77], [-2.6, 2.22, 44.59], [-3.43, 4.75, 44.65], [-2.65, 5.97, 42.41], [-10.32, 5.98, 42.41], [-2.61, 2.2, 40.2], [-3.45, 4.72, 40.2], [-2.65, 5.97, 37.99], [-10.32, 5.98, 37.99], [-2.61, 2.2, 35.79], [-3.45, 4.72, 35.79], [-2.65, 5.97, 33.58], [-10.32, 5.98, 33.58], [-2.65, 2.21, 31.31], [-3.44, 4.76, 31.37], [-2.67, 6.09, 29.2], [-10.35, 5.79, 29.18], [-2.36, 2.66, 26.94], [-3.32, 5.09, 26.89], [-5.77, 5.13, 48.47], [-6.77, 7.41, 49.3], [-6.05, 0.93, 46.93], [-3.41, 0.94, 46.77], [-6.06, 4.74, 44.59], [-6.89, 7.27, 44.65], [-6.03, 0.94, 42.41], [-3.4, 0.95, 42.41], [-6.07, 4.71, 40.2], [-6.91, 7.23, 40.2], [-6.03, 0.94, 37.99], [-3.4, 0.95, 37.99], [-6.07, 4.71, 35.79], [-6.91, 7.23, 35.79], [-6.03, 0.94, 33.58], [-3.4, 0.95, 33.58], [-6.06, 4.77, 31.44], [-6.9, 7.27, 31.38], [-5.97, 1.09, 29.26], [-3.37, 1.08, 28.99], [-5.9, 4.97, 27.28], [-7.11, 7.28, 27.26]], "largest_force_eV_per_A": 0.051}, "notes_on_the_results": {"warnings": ["The joined cell has rearranged, moving an atom of O in InNbO₄ by 2.2 Å, and another search could end elsewhere."]}, "run_times": ["structure search with the learned potential PET-MAD and D3 (186 atoms): 495 s on 16 vCPUs (AMD EPYC).", "r²SCAN+rVV10 potentials and edges of a bulk crystal in our DFT code, 2 runs (2 to 12 atoms): 7 to 8 s each on 16 vCPUs (AMD EPYC).", "HSE06 band edges of a bulk crystal in our DFT code, 2 runs (2 to 12 atoms): 10 to 15 s each on 16 vCPUs (AMD EPYC).", "r²SCAN+rVV10 relaxation of a slab in our DFT code, 3 runs (66 to 186 atoms): 43 to 433 s each on 16 vCPUs (Intel Xeon).", "r²SCAN+rVV10 single point of a slab in our DFT code, 3 runs (66 to 186 atoms): 52 to 362 s each on 16 vCPUs (AMD EPYC, Intel Xeon)."]}